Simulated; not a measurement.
{"series": "Selective deposition: RuCpEt(CO)₂ [dicarbonyl(cyclopentadienyl)(ethyl)ruthenium] on a layer of SiMe₃(NMe₂) [(dimethylamino)trimethylsilane] on each surface", "what_changes": "the surface", "about": "These values are gathered from the members' own records, and the series may have further members that aren't given here. A pair of members is compared in the methods that have both. The methods disagree on it if two put it in opposite orders, each by more than any stated margin, and it's otherwise too close to tell if one is within that margin. Signs are counted likewise. A percentage is null where the mean size is within the margin. Agreement between methods doesn't show that they're right.", "quantities": [{"quantity": "the whole precursor's adsorption energy on the full layer, in eV", "methods_and_checks": ["Plane-wave PAW DFT on slabs in the DFT code. Learned potentials proposed the structures, r²SCAN+rVV10 converged them, and any other method is a single point on those. Energies have no zero-point terms. Each member has the fastest of its searched reactions, by transition-state theory at 250 °C and 10 Pa, so the sort can change along the series. A product can fall back until its by-product leaves, or until a further step uses it up, which is assumed to take a second. An H atom that splits off an arriving molecule on a metal is assumed not to return. The layer is one packing in a small periodic cell, on an ideal slab, and a missing molecule repeats in every cell. A real layer has a range of gaps, and boundaries and dirt, and can spread aside to make room. A co-reactant can also change it, as by hydrolysing a silane's remaining ligands. So these numbers don't say whether a real film grows. No barrier in a layer has been checked against a measurement. Forty cases on layers were searched again, from another seed and with twice the effort. In r²SCAN+rVV10, 76 bound states moved by 0.06 eV on average (5% of the binding), and three were lower by 0.2 to 0.9 eV. 126 reactions' tops moved by 0.15 eV (13% of their mean distance from the gas's level): 12 were lower by 0.2 to 1.3 eV, and 14 higher by 0.2 to 1.0. So the fastest rate at 250 °C moved over a hundredfold on 17 of 75 faces. Both searches share their potentials and their rules for sites, and can miss the same path. These are calculated steps on ideal slabs, and no forecast of whether or where a film grows, even where the methods agree. A rule that we built on such steps called 22 of 50 published cases of selective deposition rightly (44%), where always saying “no selectivity” gets 25."], "members": [{"member": "amorphous SiO₂ with 4.1 OH per nm²", "r²SCAN+rVV10": -0.6, "rev-vdW-DF2": -0.49, "optB88-vdW": -0.84, "HSE06-D3(BJ)": -0.62, "ωB97M-V": -0.71}, {"member": "bare Ru(0001)", "r²SCAN+rVV10": -0.58, "rev-vdW-DF2": -0.46, "optB88-vdW": -0.66}, {"member": "methylated amorphous SiO₂ (a model of SiOCH), with 2.8 Si–CH₃ and 1.4 OH per nm²", "r²SCAN+rVV10": -0.62, "rev-vdW-DF2": -0.57, "optB88-vdW": -0.84, "HSE06-D3(BJ)": -0.7, "ωB97M-V": -0.7}], "agreement": {"margin": 0.1, "all methods": {"on_each_member's_sign": {"agree": 3, "disagree": 0}, "on_each_pair's_order": {"agree": 0, "disagree": 0, "too_close_to_tell": 3}}, "rev-vdW-DF2 against r²SCAN+rVV10": {"on_each_member's_sign": {"agree": 3, "disagree": 0}, "on_each_pair's_order": {"agree": 0, "disagree": 0, "too_close_to_tell": 3}, "mean_difference": 0.0933, "mean_absolute_difference_as_percent_of_the_mean_size": 15.6, "mean_absolute_difference_in_changes_between_members_as_percent_of_their_mean_size": null}, "optB88-vdW against r²SCAN+rVV10": {"on_each_member's_sign": {"agree": 3, "disagree": 0}, "on_each_pair's_order": {"agree": 0, "disagree": 0, "too_close_to_tell": 3}, "mean_difference": -0.18, "mean_absolute_difference_as_percent_of_the_mean_size": 30.0, "mean_absolute_difference_in_changes_between_members_as_percent_of_their_mean_size": null}, "HSE06-D3(BJ) against r²SCAN+rVV10": {"on_each_member's_sign": {"agree": 2, "disagree": 0}, "on_each_pair's_order": {"agree": 0, "disagree": 0, "too_close_to_tell": 1}, "mean_difference": -0.05, "mean_absolute_difference_as_percent_of_the_mean_size": 8.2, "mean_absolute_difference_in_changes_between_members_as_percent_of_their_mean_size": null}, "ωB97M-V against r²SCAN+rVV10": {"on_each_member's_sign": {"agree": 2, "disagree": 0}, "on_each_pair's_order": {"agree": 0, "disagree": 0, "too_close_to_tell": 1}, "mean_difference": -0.095, "mean_absolute_difference_as_percent_of_the_mean_size": 15.6, "mean_absolute_difference_in_changes_between_members_as_percent_of_their_mean_size": null}}}, {"quantity": "the energy of the fastest reaction's top on the full layer, from the reactants, in eV", "methods_and_checks": ["Plane-wave PAW DFT on slabs in the DFT code. Learned potentials proposed the structures, r²SCAN+rVV10 converged them, and any other method is a single point on those. Energies have no zero-point terms. Each member has the fastest of its searched reactions, by transition-state theory at 250 °C and 10 Pa, so the sort can change along the series. A product can fall back until its by-product leaves, or until a further step uses it up, which is assumed to take a second. An H atom that splits off an arriving molecule on a metal is assumed not to return. The layer is one packing in a small periodic cell, on an ideal slab, and a missing molecule repeats in every cell. A real layer has a range of gaps, and boundaries and dirt, and can spread aside to make room. A co-reactant can also change it, as by hydrolysing a silane's remaining ligands. So these numbers don't say whether a real film grows. No barrier in a layer has been checked against a measurement. Forty cases on layers were searched again, from another seed and with twice the effort. In r²SCAN+rVV10, 76 bound states moved by 0.06 eV on average (5% of the binding), and three were lower by 0.2 to 0.9 eV. 126 reactions' tops moved by 0.15 eV (13% of their mean distance from the gas's level): 12 were lower by 0.2 to 1.3 eV, and 14 higher by 0.2 to 1.0. So the fastest rate at 250 °C moved over a hundredfold on 17 of 75 faces. Both searches share their potentials and their rules for sites, and can miss the same path. These are calculated steps on ideal slabs, and no forecast of whether or where a film grows, even where the methods agree. A rule that we built on such steps called 22 of 50 published cases of selective deposition rightly (44%), where always saying “no selectivity” gets 25."], "members": [{"member": "amorphous SiO₂ with 4.1 OH per nm²", "note": "O–H* + RuCpEt(CO)₂ → O–RuEt(CO)₂* + CpH.", "r²SCAN+rVV10": 2.64, "rev-vdW-DF2": 2.94, "optB88-vdW": 2.43, "HSE06-D3(BJ)": 2.84, "ωB97M-V": 2.51}, {"member": "bare Ru(0001)", "note": "RuCpEt(CO)₂ → Ru(C₅H₅)Et(CO)* + CO*. Its top is a constrained structure, and no saddle. Somewhere on its path inhibitors have moved across the face, with no barrier calculated for that.", "r²SCAN+rVV10": -0.13, "rev-vdW-DF2": 0.06, "optB88-vdW": -0.3}, {"member": "methylated amorphous SiO₂ (a model of SiOCH), with 2.8 Si–CH₃ and 1.4 OH per nm²", "note": "O–H* + RuCpEt(CO)₂ → O–RuEt(CO)₂* + CpH.", "r²SCAN+rVV10": 1.06, "rev-vdW-DF2": 1.11, "optB88-vdW": 0.74, "HSE06-D3(BJ)": 1.08, "ωB97M-V": 1.33}], "agreement": {"margin": 0.1, "all methods": {"on_each_member's_sign": {"agree": 2, "disagree": 0, "too_close_to_tell": 1}, "on_each_pair's_order": {"agree": 3, "disagree": 0}}, "rev-vdW-DF2 against r²SCAN+rVV10": {"on_each_member's_sign": {"agree": 2, "disagree": 0, "too_close_to_tell": 1}, "on_each_pair's_order": {"agree": 3, "disagree": 0}, "mean_difference": 0.18, "mean_absolute_difference_as_percent_of_the_mean_size": 14.1, "mean_absolute_difference_in_changes_between_members_as_percent_of_their_mean_size": 9.0}, "optB88-vdW against r²SCAN+rVV10": {"on_each_member's_sign": {"agree": 3, "disagree": 0}, "on_each_pair's_order": {"agree": 3, "disagree": 0}, "mean_difference": -0.233, "mean_absolute_difference_as_percent_of_the_mean_size": 18.3, "mean_absolute_difference_in_changes_between_members_as_percent_of_their_mean_size": 5.4}, "HSE06-D3(BJ) against r²SCAN+rVV10": {"on_each_member's_sign": {"agree": 2, "disagree": 0}, "on_each_pair's_order": {"agree": 1, "disagree": 0}, "mean_difference": 0.11, "mean_absolute_difference_as_percent_of_the_mean_size": 5.9, "mean_absolute_difference_in_changes_between_members_as_percent_of_their_mean_size": 11.4}, "ωB97M-V against r²SCAN+rVV10": {"on_each_member's_sign": {"agree": 2, "disagree": 0}, "on_each_pair's_order": {"agree": 1, "disagree": 0}, "mean_difference": 0.07, "mean_absolute_difference_as_percent_of_the_mean_size": 10.8, "mean_absolute_difference_in_changes_between_members_as_percent_of_their_mean_size": 25.3}}}, {"quantity": "the whole precursor's adsorption energy on the layer with one molecule missing, in eV", "methods_and_checks": ["Plane-wave PAW DFT on slabs in the DFT code. Learned potentials proposed the structures, r²SCAN+rVV10 converged them, and any other method is a single point on those. Energies have no zero-point terms. Each member has the fastest of its searched reactions, by transition-state theory at 250 °C and 10 Pa, so the sort can change along the series. A product can fall back until its by-product leaves, or until a further step uses it up, which is assumed to take a second. An H atom that splits off an arriving molecule on a metal is assumed not to return. The layer is one packing in a small periodic cell, on an ideal slab, and a missing molecule repeats in every cell. A real layer has a range of gaps, and boundaries and dirt, and can spread aside to make room. A co-reactant can also change it, as by hydrolysing a silane's remaining ligands. So these numbers don't say whether a real film grows. No barrier in a layer has been checked against a measurement. Forty cases on layers were searched again, from another seed and with twice the effort. In r²SCAN+rVV10, 76 bound states moved by 0.06 eV on average (5% of the binding), and three were lower by 0.2 to 0.9 eV. 126 reactions' tops moved by 0.15 eV (13% of their mean distance from the gas's level): 12 were lower by 0.2 to 1.3 eV, and 14 higher by 0.2 to 1.0. So the fastest rate at 250 °C moved over a hundredfold on 17 of 75 faces. Both searches share their potentials and their rules for sites, and can miss the same path. These are calculated steps on ideal slabs, and no forecast of whether or where a film grows, even where the methods agree. A rule that we built on such steps called 22 of 50 published cases of selective deposition rightly (44%), where always saying “no selectivity” gets 25."], "members": [{"member": "amorphous SiO₂ with 4.1 OH per nm²", "r²SCAN+rVV10": -0.7, "rev-vdW-DF2": -0.67, "optB88-vdW": -0.95, "HSE06-D3(BJ)": -0.81, "ωB97M-V": -0.77}, {"member": "bare Ru(0001)", "r²SCAN+rVV10": -3.27, "rev-vdW-DF2": -2.81, "optB88-vdW": -2.82}], "agreement": {"margin": 0.1, "all methods": {"on_each_member's_sign": {"agree": 2, "disagree": 0}, "on_each_pair's_order": {"agree": 1, "disagree": 0}}, "rev-vdW-DF2 against r²SCAN+rVV10": {"on_each_member's_sign": {"agree": 2, "disagree": 0}, "on_each_pair's_order": {"agree": 1, "disagree": 0}, "mean_difference": 0.245, "mean_absolute_difference_as_percent_of_the_mean_size": 12.3, "mean_absolute_difference_in_changes_between_members_as_percent_of_their_mean_size": 16.7}, "optB88-vdW against r²SCAN+rVV10": {"on_each_member's_sign": {"agree": 2, "disagree": 0}, "on_each_pair's_order": {"agree": 1, "disagree": 0}, "mean_difference": 0.1, "mean_absolute_difference_as_percent_of_the_mean_size": 17.6, "mean_absolute_difference_in_changes_between_members_as_percent_of_their_mean_size": 27.2}}}, {"quantity": "the energy of the fastest reaction's top on the layer with one molecule missing, from the reactants, in eV", "methods_and_checks": ["Plane-wave PAW DFT on slabs in the DFT code. Learned potentials proposed the structures, r²SCAN+rVV10 converged them, and any other method is a single point on those. Energies have no zero-point terms. Each member has the fastest of its searched reactions, by transition-state theory at 250 °C and 10 Pa, so the sort can change along the series. A product can fall back until its by-product leaves, or until a further step uses it up, which is assumed to take a second. An H atom that splits off an arriving molecule on a metal is assumed not to return. The layer is one packing in a small periodic cell, on an ideal slab, and a missing molecule repeats in every cell. A real layer has a range of gaps, and boundaries and dirt, and can spread aside to make room. A co-reactant can also change it, as by hydrolysing a silane's remaining ligands. So these numbers don't say whether a real film grows. No barrier in a layer has been checked against a measurement. Forty cases on layers were searched again, from another seed and with twice the effort. In r²SCAN+rVV10, 76 bound states moved by 0.06 eV on average (5% of the binding), and three were lower by 0.2 to 0.9 eV. 126 reactions' tops moved by 0.15 eV (13% of their mean distance from the gas's level): 12 were lower by 0.2 to 1.3 eV, and 14 higher by 0.2 to 1.0. So the fastest rate at 250 °C moved over a hundredfold on 17 of 75 faces. Both searches share their potentials and their rules for sites, and can miss the same path. These are calculated steps on ideal slabs, and no forecast of whether or where a film grows, even where the methods agree. A rule that we built on such steps called 22 of 50 published cases of selective deposition rightly (44%), where always saying “no selectivity” gets 25."], "members": [{"member": "amorphous SiO₂ with 4.1 OH per nm²", "note": "O–H* + RuCpEt(CO)₂ → O–RuEt(CO)₂* + CpH.", "r²SCAN+rVV10": 1.0, "rev-vdW-DF2": 1.22, "optB88-vdW": 0.79, "HSE06-D3(BJ)": 1.17, "ωB97M-V": 1.25}, {"member": "bare Ru(0001)", "note": "RuCpEt(CO)₂ → Ru(C₅H₅)Et(CO)* + CO*.", "rev-vdW-DF2": -2.26, "optB88-vdW": -2.34}]}]}